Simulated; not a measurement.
{"property": "how strain changes a point defect's energies", "host": "α-quartz", "formula": "SiO2", "defect": "Be on a site of Si", "symbol": "Be_Si", "method": "Plane-wave PAW DFT, in a supercell of 144 sites with one k-point away from Γ, Gaussian smearing of 0.01 eV and no symmetry, at 0 K and without vibrations, dispersion or spin–orbit coupling. Each charge starts from its own lowest site, structure and spin, which a search of many sites, rebonded shapes and random moves had found in r²SCAN and HSE06, without strain. HSE06 relaxed the atoms to 0.005 eV/Å without strain, and to 0.01 at each strain of the series. DD-r²SCAN, r²SCAN and HSEsol each moved the atoms again, without strain. Each method has its own lattice and elastic constants, and its cutoff's middle is 510 eV in HSE06, 570 eV in DD-r²SCAN, 570 eV in r²SCAN and 570 eV in HSEsol. DD-r²SCAN is a dielectric-dependent global hybrid on r²SCAN, whose 41.7% of exact exchange is the inverse of r²SCAN's optical permittivity. G₀W₀ gives only the slope of the host's gap, on r²SCAN's orbitals and lattice and among 4×4×2 k-points, and warned that its gap or screening isn't converged. Each relaxed cell was searched for lower electronic states, with an open shell's net spin held. A strained one starts from the unstrained structure and magnetic order, so another form may come lower under strain. Dipoles come from the stress less the perfect supercell's, averaged over the defect's own symmetry. Charged formation energies have Kumagai and Oba's correction, with r²SCAN's static permittivity and its slope in the strain. Their dipoles take the band edge's own slope, in place of the program's estimated offset.", "known_error": "Against measurements, and as a share of their mean size, HSE06 missed the volumes of 12 dopants in Si, Ge, GaAs and diamond by 20% on average, the pressure shifts of 16 levels in Si, Ge, GaAs and InP by 19%, and the traceless dipoles of 6 defects in Si and diamond by 26%, with every clear sign right. Most of those levels' shifts are largely the band's own. No other host was checked, and so no oxide or nitride.", "definitions": "Strain and stress are positive in tension. The conventional cell's a lies along x and its b in the plane of x and y, and tensors are listed as xx, yy, zz, yz, xz and xy. The elastic dipole is minus the formation energy's slope in the strain, with the atoms' chemical potentials fixed. The relaxation volume is that energy's slope in the pressure, where 1 Å³ is 6.24 meV/GPa. It's the crystal's change of volume at a fixed number of sites. An atom's listed neighbours are only its nearest, and may leave out bonds that are over about a tenth longer. A charged defect's values depend on where its electrons go, and have the Fermi level tied to the valence band's top unless they name the conduction band. Where a strain splits either edge, dipoles and slopes take its mean, while the series takes the highest valence state and the lowest conduction one. Under biaxial strain the crystal is a film on the named plane with a free face, and under uniaxial stress a bar along the named direction with free sides, both by linear elasticity. Planes or directions that are alike in HSE06 are listed apart where another method tells them apart. They may be alike only by chance. Otherwise that method's state has less symmetry, or a slight distortion was averaged away in HSE06, and then which of them is singled out is arbitrary. Slopes are for the printed orientation under each equivalent plane or direction. The series takes at each sign the one that lowers the energy most, as if the defect could turn. Each charge is oriented and turned by itself, so the difference of two charges' printed slopes needn't be a level's. The values hold only for the printed form and its copies under the host's symmetry. Any form on an unlike site or along an unlike bond wasn't strained, though it can lie close in energy and have slopes of the other sign.", "notes": ["In this host relaxation volumes, and the slopes that follow from them, can depend on the supercell's size. In r²SCAN a larger supercell changed 5 of 14 tested states' relaxation volumes in this host by 12 to 26%.", "A charged state's volume from the pressure series' energies is rough in this host. A level that involves a strongly relaxed state can depend on the cell. ", "At the charge 0: Another spin lay close in the search, so the spin is uncertain.", "By the search it can also take the charge +1, at which it wasn't strained.", "All the methods share a supercell and k-point that needn't have the host's symmetry. Where an unpaired electron has nearly equal orbitals to choose from, that can pick one or turn the dipole.", "In HSE06 even the far atoms around the charge 0 moved by a mean 0.11 Å, so its dipole probably depends on the supercell.", "DD-r²SCAN has no value for the charge -1, since an atom moved 0.46 Å from HSE06's structure.", "r²SCAN has no value for the charge -1, since an atom moved 0.36 Å from HSE06's structure."], "host_crystal": {"space_group": "P3_221", "a_b_c_Å": {"HSE06": [4.982, 4.982, 5.467], "DD-r²SCAN": [4.904, 4.904, 5.392], "r²SCAN": [4.919, 4.919, 5.416], "HSEsol": [4.932, 4.932, 5.418]}, "volume_per_atom_Å3": {"HSE06": 13.06, "DD-r²SCAN": 12.48, "r²SCAN": 12.61, "HSEsol": 12.68}, "bulk_modulus_GPa": {"HSE06": 32, "DD-r²SCAN": 36, "r²SCAN": 38, "HSEsol": 31}, "elastic_constants_in_HSE06_GPa": {"C11": 87, "C12": -3, "C13": 7, "C14": 20, "C24": -20, "C33": 94, "C44": 55, "C56": 20, "C66": 45}, "band_gap_eV": {"HSE06": 7.7, "DD-r²SCAN": 10.63, "r²SCAN": 6.61, "HSEsol": 7.73}, "gap_under_pressure_meV_per_GPa": {"HSE06": 105.0, "DD-r²SCAN": 129.0, "r²SCAN": 93.1, "HSEsol": 104.0, "G₀W₀": 77.2}, "dipole_to_add_per_unit_charge_for_the_conduction_band_in_HSE06_eV": [3.5, 3.5, 3.0, 0.0, 0.0, 0.0]}, "states": [{"charge": 0, "net_spin_μB": 0, "structure_in_HSE06": {"point_group_within_0.1_Å": "1", "in_words": "One Be has 2 O at 1.47 to 1.49 Å and 1 O at 1.75 Å, and lies 0.38 Å from a site of Si, which in the perfect crystal has 4 neighbours at a mean 1.61 Å. One O lies between the sites, with 1 O at 1.47 Å, 1 Si at 1.74 Å and 1 Be at 1.75 Å. A site of O, which in the perfect crystal has 2 neighbours at a mean 1.61 Å, is empty, with 1 Si at 1.66 Å and 1 Be at 1.83 Å from its middle. The host's other largest moves are O by 0.63 Å, O by 0.45 Å, O by 0.45 Å and O by 0.43 Å.", "nearest_atoms_Å": ["O -0.67 0.18 -0.13", "Be 1.03 -0.01 -0.52", "O 1.98 0.21 0.58", "O -0.11 1.44 -0.65", "O 1.09 -0.77 -1.80", "Si -1.81 0.32 1.18", "O -1.28 1.33 2.25", "O -3.08 0.86 0.39"]}, "Bader_charges_and_volumes_in_HSE06": "Be +1.76 e and 1.5 Å³; O -0.86 e and 14.0 Å³; the perfect host's O -1.68 e and 18.2 Å³; the perfect host's Si +3.35 e and 2.7 Å³", "elastic_dipole_eV": {"HSE06": [8.0, -0.4, -3.3, 5.8, 2.8, -3.2], "DD-r²SCAN": [9.0, -0.4, -3.2, 6.3, 3.3, -2.4], "r²SCAN": [9.0, -0.8, -3.2, 6.3, 3.2, -2.0], "HSEsol": [8.3, -0.5, -3.2, 5.8, 3.0, -2.3]}, "relaxation_volume_Å3": {"HSE06": 8.7, "DD-r²SCAN": 9.6, "r²SCAN": 8.9, "HSEsol": 9.7}, "slopes_of_the_formation_energy": {"meV_per_%_of_biaxial_strain": {"(0 0 1)": {"HSE06": -81, "DD-r²SCAN": -91, "r²SCAN": -90, "HSEsol": -81}}, "meV_per_%_of_strain_under_uniaxial_stress": {"[1 0 0]": {"HSE06": -61, "DD-r²SCAN": -67, "r²SCAN": -72, "HSEsol": -61}, "[1 1 0]": {"HSE06": 11, "DD-r²SCAN": 11, "r²SCAN": 10, "HSEsol": 10}, "[0 1 0]": {"HSE06": -66, "DD-r²SCAN": -60, "r²SCAN": -50, "HSEsol": -57}}}}, {"charge": -1, "net_spin_μB": 1, "structure_in_HSE06": {"point_group_within_0.04_Å": "1", "in_words": "One Be has 4 O at 1.55 to 1.66 Å, and lies 0.19 Å from a site of Si, which in the perfect crystal has 4 neighbours at a mean 1.61 Å. The host's other largest moves are O by 0.31 Å. The largest moments, in μB, are 0.46 on O and 0.44 on O.", "nearest_atoms_Å": ["Be 0.00 0.00 0.00", "O 1.31 0.22 0.79", "O 0.02 -1.01 -1.18", "O -1.33 -0.27 0.96", "O -0.71 1.43 -0.42"]}, "Bader_charges_and_volumes_in_HSE06": "Be +1.77 e and 1.3 Å³", "elastic_dipole_eV": {"HSE06": [4.6, -0.2, -1.6, 2.5, 0.1, -1.5], "HSEsol": [4.4, -0.3, -2.0, 2.9, 0.1, -1.3]}, "relaxation_volume_Å3": {"HSE06": 5.6, "HSEsol": 4.5}, "relaxation_volume_with_the_Fermi_level_at_the_conduction_band_Å3": {"HSE06": -11.2, "HSEsol": -12.2}, "slopes_of_the_formation_energy": {"meV_per_%_of_biaxial_strain": {"(0 0 1)": {"HSE06": -46, "HSEsol": -43}}, "meV_per_%_of_strain_under_uniaxial_stress": {"[1 0 0]": {"HSE06": -38, "HSEsol": -33}, "[1 1 0]": {"HSE06": -1, "HSEsol": 1}, "[0 1 0]": {"HSE06": -28, "HSEsol": -24}}}}, {"charge": -2, "net_spin_μB": 0, "structure_in_HSE06": {"point_group_within_0.1_Å": "2", "in_words": "One Be has 4 O at 1.62 to 1.63 Å, and lies on a site of Si, which in the perfect crystal has 4 neighbours at a mean 1.61 Å.", "nearest_atoms_Å": ["Be 0.00 0.00 0.00", "O -0.56 1.40 -0.60", "O 1.49 0.23 0.59", "O 0.05 -1.12 -1.18", "O -0.99 -0.52 1.19"]}, "Bader_charges_and_volumes_in_HSE06": "Be +1.77 e and 1.4 Å³", "elastic_dipole_eV": {"HSE06": [0.4, 0.0, -1.6, 0.4, -0.7, -0.3], "DD-r²SCAN": [0.0, -0.1, -2.3, 0.5, -1.0, -0.1], "r²SCAN": [0.1, 0.1, -2.2, 0.5, -0.8, -0.1], "HSEsol": [0.1, -0.1, -2.1, 0.5, -0.9, -0.1]}, "relaxation_volume_Å3": {"HSE06": -1.5, "DD-r²SCAN": -3.1, "r²SCAN": -2.3, "HSEsol": -3.1}, "relaxation_volume_with_the_Fermi_level_at_the_conduction_band_Å3": {"HSE06": -35.1, "DD-r²SCAN": -44.4, "r²SCAN": -32.1, "HSEsol": -36.5}, "slopes_of_the_formation_energy": {"meV_per_%_of_biaxial_strain": {"(0 0 1)": {"HSE06": -7, "DD-r²SCAN": -3, "r²SCAN": -7, "HSEsol": -3}}, "meV_per_%_of_strain_under_uniaxial_stress": {"[1 0 0], [0 1 0]": {"HSE06": -3, "DD-r²SCAN": 1, "r²SCAN": -2, "HSEsol": 0}, "[1 1 0]": {"HSE06": -3, "DD-r²SCAN": -5, "r²SCAN": -5, "HSEsol": -4}}}}], "levels": [{"transition": "(0/-1)", "above_the_valence_band_eV": {"HSE06": 2.26, "HSEsol": 2.38}, "growth_of_its_distance_from_the_valence_band_meV_per_GPa": {"HSE06": -20, "HSEsol": -33}, "growth_of_its_distance_from_the_conduction_band_meV_per_GPa": {"HSE06": 125, "HSEsol": 137}}, {"transition": "(-1/-2)", "above_the_valence_band_eV": {"HSE06": 3.48, "HSEsol": 3.44}, "growth_of_its_distance_from_the_valence_band_meV_per_GPa": {"HSE06": -44, "HSEsol": -48}, "growth_of_its_distance_from_the_conduction_band_meV_per_GPa": {"HSE06": 149, "HSEsol": 152}}], "agreement_of_the_methods": "Each of the defect's volumes and slopes has 2 to 4 methods. Of the 16 that aren't close to zero, they agree on every sign, and their range is a median 12% of the largest size. They agree on the order of the charges' volumes.", "series_in_HSE06": {"hydrostatic_pressure": {"volume_change_%": [-1.5, 0.0, 1.5], "pressure_GPa": [0.52, 0.0, -0.45], "band_gap_eV": [7.754, 7.702, 7.649], "charge_0": {"change_in_formation_energy_meV": [26, 0, -24], "mean_distance_from_Be_to_its_2_nearest_O_Å": [1.478, 1.48, 1.481]}, "charge_-1": {"change_in_formation_energy_meV": [15, 0, -22], "mean_distance_from_Be_to_its_4_nearest_O_Å": [1.601, 1.603, 1.604]}, "charge_-2": {"change_in_formation_energy_meV": [-6, 0, -3], "mean_distance_from_Be_to_its_4_nearest_O_Å": [1.624, 1.625, 1.626]}, "(0/-1)_above_the_valence_band_eV": [2.245, 2.256, 2.258], "(-1/-2)_above_the_valence_band_eV": [3.454, 3.475, 3.495]}, "biaxial_strain_on_(0 0 1)": {"strain_%": [-2.0, -1.0, 0.0, 1.0, 2.0], "stress_GPa": [-1.82, -0.88, 0.0, 0.78, 1.53], "volume_change_per_unit_strain": 1.85, "band_gap_eV": [7.834, 7.768, 7.702, 7.633, 7.55], "rise_of_the_valence_top_beyond_its_mean_slope_meV": [-1, -1, 0, 4, 21], "charge_0": {"change_in_formation_energy_meV": [160, 80, 0, -78, -152], "mean_distance_from_Be_to_its_2_nearest_O_Å": [1.479, 1.479, 1.48, 1.48, 1.481]}, "charge_-1": {"change_in_formation_energy_meV": [82, 44, 0, -53, -127], "mean_distance_from_Be_to_its_4_nearest_O_Å": [1.598, 1.6, 1.603, 1.605, 1.609]}, "charge_-2": {"change_in_formation_energy_meV": [7, 5, 0, -13, -52], "mean_distance_from_Be_to_its_4_nearest_O_Å": [1.623, 1.624, 1.625, 1.627, 1.627]}, "(0/-1)_above_the_valence_band_eV": [2.179, 2.22, 2.256, 2.282, 2.281], "(-1/-2)_above_the_valence_band_eV": [3.4, 3.436, 3.475, 3.515, 3.55]}, "uniaxial_stress_along_[1 0 0]_unless_another_is_named": {"strain_%": [-1.0, 0.0, 1.0], "stress_GPa": [-0.8, 0.0, 0.8], "volume_change_per_unit_strain": 0.89, "band_gap_eV": [7.733, 7.702, 7.657], "rise_of_the_valence_top_beyond_its_mean_slope_meV": [0, 0, 13], "charge_0": {"direction": ["[1 1 0]", null, "[0 1 0]"], "change_in_formation_energy_meV": [-8, 0, -70], "mean_distance_from_Be_to_its_2_nearest_O_Å": [1.479, 1.48, 1.476]}, "charge_-1": {"direction": ["[1 1 0]", null, "[1 0 0]"], "change_in_formation_energy_meV": [2, 0, -54], "mean_distance_from_Be_to_its_4_nearest_O_Å": [1.602, 1.603, 1.605]}, "charge_-2": {"direction": ["[1 1 0]", null, "[1 0 0]"], "change_in_formation_energy_meV": [4, 0, -31], "mean_distance_from_Be_to_its_4_nearest_O_Å": [1.625, 1.625, 1.626]}, "(0/-1)_above_the_valence_band_eV": [2.266, 2.256, 2.273], "(-1/-2)_above_the_valence_band_eV": [3.478, 3.475, 3.498]}}, "run_times": ["HSE06 relaxation and search for lower states of the perfect supercell, in the DFT code (144 atoms): 24 s on one H200.", "HSE06 relaxation and search for lower states, in the DFT code, 3 runs (144 atoms): 24 to 27 s each on one H100.", "HSE06 relaxations and searches for lower states under strain of the perfect supercell, in the DFT code, 2 runs (144 atoms): 36 to 37 s each on one H100.", "HSE06 relaxations and searches for lower states under strain of the perfect supercell, in the DFT code, 3 runs (144 atoms): 38 to 68 s each on one H200.", "HSE06 relaxations and searches for lower states under strain, in the DFT code, 3 runs (144 atoms): 131 to 181 s each on one H100.", "DD-r²SCAN relaxation and search for lower states of the perfect supercell, in the DFT code (144 atoms): 47 s on one H200.", "DD-r²SCAN relaxation and search for lower states, in the DFT code, 3 runs (144 atoms): 43 to 103 s each on one H100.", "r²SCAN relaxation and search for lower states of the perfect supercell, in the DFT code (144 atoms): 97 s on 8 vCPUs (AMD EPYC).", "r²SCAN relaxation and search for lower states, in the DFT code, 3 runs (144 atoms): 92 to 364 s each on 8 vCPUs (AMD EPYC, Intel Xeon).", "HSEsol relaxation and search for lower states of the perfect supercell, in the DFT code (144 atoms): 46 s on one H200.", "HSEsol relaxation and search for lower states, in the DFT code, 3 runs (144 atoms): 38 to 43 s each on one H100."]}